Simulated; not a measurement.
{"formula": "Cs3ReH8", "space_group": "I-42m", "property": "orbital make-up of the electronic states", "method": {"name": "r²SCAN, with Löwdin's projections of the states", "program": "our DFT code", "known_error": "In our tests on 61 crystals, our DFT code and VASP agreed within 0.05 eV on a centre and 1 point on a share nine times in ten, but another choice of orbitals often changes a share by 10 to 60% of itself, and typically moves a centre by 0.1 eV, or by 0.3 for an early metal's d and 0.7 for a metal's p."}, "notes": ["Our DFT code projects the states on free atoms' orbitals, made orthogonal by Löwdin's method, and our own script averages over energy, so counts and shares are approximate.", "A shell's centre is the mean energy of the middle 80% of its filled states, over all its element's atoms, and its marks are the means around their 10% and 90% points. Its count includes its share of the bonds, so a formally empty shell has one too.", "Energies are from the valence-band top, and states are counted down to −12 eV, or −17 for Cs 5p. A shell may have gaps between its marks, so its centre is a mean and needn't be a level. Weight in a distant band can pull a mark far out, and the centre too.", "The shares of the highest filled and the lowest empty state are means over any states that are degenerate with them. Those within 0.3 eV can differ, since a flatter band nearby can outweigh that state.", "The empty d shell of Cs isn't projected on, so the other atoms' shares take in part of that weight.", "These states are calculated without spin–orbit coupling, which would split Cs 5p and Re 5d.", "The remaining notes are on the crystal's structure and ground state.", "The gap in r²SCAN is typically 20 to 30% too narrow, by our tests."], "caution": "Some of these results are doubtful; see the notes after them.", "structure": {"cell": {"a": 6.891, "c": 8.612}, "sites": [["Cs", "2a", 0, 0, 0], ["Cs", "4d", 0, 0.5, 0.25], ["Re", "2b", 0, 0, 0.5], ["H", "8i", 0.1, 0.1, 0.338], ["H", "8i", 0.173, 0.173, 0.5512]], "relaxed_in": "r²SCAN", "starting_structure": "a guess, made by putting other elements into another crystal's structure, and relaxing or resizing it with learned potentials"}, "values": {"filled_shells": {"Cs 5p": {"electrons_per_atom": 6.0, "centre_eV": -9.88, "lower_mark_eV": -10.7, "upper_mark_eV": -9.2}, "Re 5d": {"electrons_per_atom": 6.3, "centre_eV": -2.74, "lower_mark_eV": -4.4, "upper_mark_eV": -0.1}, "H 1s": {"electrons_per_atom": 1.3, "centre_eV": -3.69, "lower_mark_eV": -6.8, "upper_mark_eV": -2.9}}, "shares_within_0.3_eV_of_the_valence_band_top_percent": {"Re 5d": 93, "the rest": 6}, "shares_within_0.3_eV_of_the_conduction_band_bottom_percent": {"Re 5d": 18, "H 1s": 14, "the rest": 68}, "shares_of_the_highest_filled_state_percent": {"Re 5d": 96, "the rest": 4}, "shares_of_the_lowest_empty_state_percent": {"Re 5d": 23, "H 1s": 19, "the rest": 58}}, "ground_state": {"method": "r²SCAN", "program": "our DFT code", "energy_above_hull_meV_per_atom": 0, "magnetic_order": "none"}, "notes_on_the_results": {"notes": ["The highest energy at which Cs 5p holds most of the states is −9.29 eV, and the next band begins 1.85 eV above that.", "The rest of the states lies in shells that aren't named, such as most elements' outer s, or in no orbital, as between the atoms. At the conduction-band bottom it is so large that the named shells are a poor description. Most metals' empty p shells aren't projected on, so their neighbours' counts and shares take in part of that weight."]}, "run_times": {"this_property": ["Our DFT code, r²SCAN single point with density of states (12 atoms, 5×5×5 k-mesh, 12×12×12 k-mesh for the density of states): 18 s on 16 vCPUs (Intel Xeon)."]}}